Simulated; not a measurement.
{"series": "Single impacts of Ar at 25 eV on fluorinated monoclinic HfO₂(-111), with 18.3 F per nm², aimed at point 2 of an evenly scattered sequence", "what_changes": "the angle from the normal", "about": "These values are gathered from the members' own records, and the series may have further members that aren't given here. A pair of members is compared in the methods that have both. The methods disagree on it if two put it in opposite orders, each by more than any stated margin, and it's otherwise too close to tell if one is within that margin. Signs are counted likewise. A percentage is null where the mean size is within the margin. Agreement between methods doesn't show that they're right.", "quantities": [{"quantity": "the share of its energy that the projectile takes away, in %", "methods_and_checks": ["Each value is from one trajectory of a neutral atom into a slab at rest, by Born–Oppenheimer dynamics in VASP in the functional that is named. It hasn't been checked against measurements. The periodic cells are small, which can change what leaves and the damage. Such cells were tested against much larger ones with Ar, on a learned potential. Where either cell lost an atom off its top, both lost as many in about 70%. The counts of broken bonds differed by 28% of their mean. Bonds are judged by distance."], "members": [{"member": "0°", "note": "In r²SCAN: The Ar is reflected, and keeps 1.07 eV (4.3% of its energy). Nothing else leaves within 534 fs. Once relaxed, atoms of the slab that have moved by over 1 Å: none. The furthest move is 0.69 Å. Bonds between its remaining atoms that are broken: 1 Hf–F. New ones: none. That is only a rearrangement, within 0.2 eV of the untouched slab's energy. Its own record lists a doubt.", "r²SCAN": 4.3}, {"member": "30°", "note": "In r²SCAN: The Ar is reflected, and keeps 3.35 eV (13.4% of its energy). Nothing else leaves within 465 fs. No bond is left broken or new. Its own record lists a doubt.", "r²SCAN": 13.4}, {"member": "55°", "note": "In r²SCAN: The Ar is reflected, and keeps 3.09 eV (12.3% of its energy). Nothing else leaves within 280 fs. Once relaxed, atoms of the slab that have moved by over 1 Å: 2 F (the deepest began 1.2 Å above the host's top), of which 1 took a like atom's place. The furthest move is 2.81 Å. Bonds between its remaining atoms that are broken: 4 Hf–F. New ones: 3 Hf–F (1.89 to 2.32 Å). Its own record lists a doubt.", "r²SCAN": 12.3}, {"member": "75°", "note": "In r²SCAN: The Ar is reflected, and keeps 15.25 eV (61.0% of its energy). Nothing else leaves within 240 fs. Once relaxed, atoms of the slab that have moved by over 1 Å: 2 F (the deepest began 1.2 Å above the host's top). The furthest move is 1.06 Å. Bonds between its remaining atoms that are broken: 2 Hf–O and 2 Hf–F. New ones: 1 Hf–F (2.28 Å).", "r²SCAN": 61.0}]}, {"quantity": "the projectile's greatest depth beneath the host's highest atom, in Å", "methods_and_checks": ["Each value is from one trajectory of a neutral atom into a slab at rest, by Born–Oppenheimer dynamics in VASP in the functional that is named. It hasn't been checked against measurements."], "members": [{"member": "0°", "note": "Its own record lists a doubt.", "r²SCAN": -0.73}, {"member": "30°", "note": "Its own record lists a doubt.", "r²SCAN": -1.68}, {"member": "55°", "note": "Its own record lists a doubt.", "r²SCAN": -2.21}, {"member": "75°", "r²SCAN": -3.02}]}, {"quantity": "the greatest kinetic energy of any of the slab's atoms, in eV", "methods_and_checks": ["Each value is from one trajectory of a neutral atom into a slab at rest, by Born–Oppenheimer dynamics in VASP in the functional that is named. It hasn't been checked against measurements."], "members": [{"member": "0°", "note": "Its own record lists a doubt.", "r²SCAN": 7.62}, {"member": "30°", "note": "Its own record lists a doubt.", "r²SCAN": 7.88}, {"member": "55°", "note": "Its own record lists a doubt.", "r²SCAN": 8.53}, {"member": "75°", "r²SCAN": 7.09}]}, {"quantity": "the potential energy at the step with the greatest force on the projectile, in eV", "methods_and_checks": ["Single points in VASP on structures from one r²SCAN trajectory for each member, counted from the slab at rest and the projectile far away. All the methods share those structures, and what an impact leaves is partly chance, so their agreement doesn't make a jump between members a trend. No such energy has been checked against a measurement."], "members": [{"member": "0°", "note": "Its own record lists a doubt.", "r²SCAN": 7.61, "r²SCAN+rVV10": 7.44, "PBEsol": 7.1, "RPBE": 8.27}, {"member": "30°", "note": "Its own record lists a doubt.", "r²SCAN": 6.81, "r²SCAN+rVV10": 6.65, "PBEsol": 6.41, "RPBE": 7.35}, {"member": "55°", "note": "Its own record lists a doubt.", "r²SCAN": 11.24, "r²SCAN+rVV10": 11.02, "PBEsol": 10.64, "RPBE": 12.06}, {"member": "75°", "r²SCAN": 5.24, "r²SCAN+rVV10": 5.11, "PBEsol": 4.93, "RPBE": 5.64}], "agreement": {"margin": 0.2, "all methods": {"on_each_member's_sign": {"agree": 4, "disagree": 0}, "on_each_pair's_order": {"agree": 6, "disagree": 0}}, "r²SCAN+rVV10 against r²SCAN": {"on_each_member's_sign": {"agree": 4, "disagree": 0}, "on_each_pair's_order": {"agree": 6, "disagree": 0}, "mean_difference": -0.17, "mean_absolute_difference_as_percent_of_the_mean_size": 2.2, "mean_absolute_difference_in_changes_between_members_as_percent_of_their_mean_size": 1.5}, "PBEsol against r²SCAN": {"on_each_member's_sign": {"agree": 4, "disagree": 0}, "on_each_pair's_order": {"agree": 6, "disagree": 0}, "mean_difference": -0.455, "mean_absolute_difference_as_percent_of_the_mean_size": 5.9, "mean_absolute_difference_in_changes_between_members_as_percent_of_their_mean_size": 5.2}, "RPBE against r²SCAN": {"on_each_member's_sign": {"agree": 4, "disagree": 0}, "on_each_pair's_order": {"agree": 6, "disagree": 0}, "mean_difference": 0.605, "mean_absolute_difference_as_percent_of_the_mean_size": 7.8, "mean_absolute_difference_in_changes_between_members_as_percent_of_their_mean_size": 7.3}}}, {"quantity": "the lasting energy of the relaxed slab and of all that left it, in eV", "methods_and_checks": ["Single points in VASP on structures from one r²SCAN trajectory for each member, counted from the slab at rest and the projectile far away. All the methods share those structures, and what an impact leaves is partly chance, so their agreement doesn't make a jump between members a trend. No such energy has been checked against a measurement. The periodic cells are small, which can change what leaves and the damage. Such cells were tested against much larger ones with Ar, on a learned potential. Where either cell lost an atom off its top, both lost as many in about 70%. The counts of broken bonds differed by 28% of their mean. Bonds are judged by distance."], "members": [{"member": "0°", "note": "Its own record lists a doubt.", "r²SCAN": 0.04, "r²SCAN+rVV10": 0.09, "PBEsol": 0.05, "RPBE": -0.17}, {"member": "30°", "note": "No bond is left broken or new. Its own record lists a doubt."}, {"member": "55°", "note": "Its own record lists a doubt.", "r²SCAN": 0.63, "r²SCAN+rVV10": 0.65, "PBEsol": 0.57, "RPBE": 0.58}, {"member": "75°", "r²SCAN": 0.3, "r²SCAN+rVV10": 0.4, "PBEsol": 0.35, "RPBE": -0.14}], "agreement": {"margin": 0.3, "all methods": {"on_each_member's_sign": {"agree": 1, "disagree": 0, "too_close_to_tell": 2}, "on_each_pair's_order": {"agree": 1, "disagree": 0, "too_close_to_tell": 2}}, "r²SCAN+rVV10 against r²SCAN": {"on_each_member's_sign": {"agree": 1, "disagree": 0, "too_close_to_tell": 2}, "on_each_pair's_order": {"agree": 1, "disagree": 0, "too_close_to_tell": 2}, "mean_difference": 0.0567, "mean_absolute_difference_as_percent_of_the_mean_size": 17.5, "mean_absolute_difference_in_changes_between_members_as_percent_of_their_mean_size": 13.6}, "PBEsol against r²SCAN": {"on_each_member's_sign": {"agree": 1, "disagree": 0, "too_close_to_tell": 2}, "on_each_pair's_order": {"agree": 1, "disagree": 0, "too_close_to_tell": 2}, "mean_difference": 0.0, "mean_absolute_difference_as_percent_of_the_mean_size": 12.4, "mean_absolute_difference_in_changes_between_members_as_percent_of_their_mean_size": 18.6}, "RPBE against r²SCAN": {"on_each_member's_sign": {"agree": 1, "disagree": 0, "too_close_to_tell": 2}, "on_each_pair's_order": {"agree": 2, "disagree": 0, "too_close_to_tell": 1}, "mean_difference": -0.233, "mean_absolute_difference_as_percent_of_the_mean_size": 72.2, "mean_absolute_difference_in_changes_between_members_as_percent_of_their_mean_size": 66.1}}}]}